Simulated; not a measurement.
{"title": "Diffusion of Mg through ordered Ta₄N₃, as an interstitial", "series": ["Guests in ordered Ta₄N₃, between the sites", "Mg in conducting nitrides, between the sites"], "method": "Plane-wave PAW DFT in our DFT code, in a neutral periodic cell of the ideal crystal, of fixed size, at 0 K, with no zero-point energy or spin–orbit coupling. The learned potential PET-MAD-S 1.6 proposed starting structures, and gives none of the values. r²SCAN relaxed them with quicker settings: a 2×2×2 k-mesh, a smearing of 0.2 eV, coarser grids, larger cores for a host's late metals, and plane waves that fade out around 390 eV. r²SCAN's energies are single points at those structures, on a 6×6×6 mesh (interpolated from a coarser one) with that cutoff at 510 eV and a search for lower electronic and magnetic states, and are extrapolated from a smearing of 0.1 eV to none. PBEsol, RPBE and optB86b-vdW gave single points on the coarse mesh, with spin only where r²SCAN has moments and with those structures stretched to each one's own lattice, and take r²SCAN's correction for the mesh. Tantalum has 13 valence electrons.", "search": "Since a low form had been set aside, a wider search let a displaced atom go about 6.1 Å from the guest, in place of 4.7. That one is kept. In it the potential found 44 forms and tried 152 paths between them. Over all the searches, r²SCAN made 78 relaxations, screened the saddles that could matter by single points, and made 47 climbing-image elastic bands, from bent starts. No saddle's vibrations were calculated. The search lets the guest push out a host atom that stays near, but adds no other defect to the ideal crystal. This is diffusion through the perfect lattice, while in a real film grain boundaries are often much faster.", "definitions": "The migration barrier is the highest saddle of the lowest path found on which the guest can travel without end, over the defect's lowest form. The highest saddle over the guest's own element is the solution energy plus the barrier. The guest comes from hexagonal close-packed Mg. A relaxation volume is by how much the defect would swell the crystal at a fixed shape (which the bulk modulus also assumes), and directions are on the conventional cell's three axes.", "known_errors": "Interstitials' barriers in compounds haven't been checked against measurements. In tests, a final mesh 1.6 times as dense moved 9 barriers by 0.01 eV on average (0.4% of their size, and 0.03 eV at most), and 21 vacancies' formation energies by 0.03 eV on average (1.4% of their size, and 0.13 eV at most). Cells of twice the size moved 14 barriers by 0.09 eV on average (3.0% of their size, and 0.39 eV at most), and 12 vacancies' formation energies by 0.07 eV on average (2.3% of their size, and 0.29 eV at most). VASP in our DFT code's place moved 7 barriers by 0.01 eV on average (0.3% of their size, and 0.02 eV at most), and 4 vacancies' formation energies by 0.01 eV on average (0.3% of their size, and 0.02 eV at most). The search can miss a lower path or form. Of 53 routes that a test searched again, twice as hard and with other potentials, 4 ended with a saddle or a resting form over 0.1 eV lower, and 2 with one that much higher, by up to 23% of the barrier. ", "host": {"name": "ordered Ta₄N₃", "structure": "Nb₄N₃ type, which is rock salt with ordered vacancies on a quarter of the nitrogen sites", "space_group": "I4/mmm (139)", "r²SCAN lattice constants, Å": [4.381, 4.381, 8.578], "r²SCAN bulk modulus, GPa": 324, "supercell": "112 sites, at least 12.26 Å from their images", "formation energy, eV per atom": {"r²SCAN": -1.06, "PBEsol": -1.1, "RPBE": -0.75, "optB86b-vdW": -1.09}, "r²SCAN mean Bader charges, e": {"Ta": 1.41, "N": -1.89}}, "values": {"migration barrier, eV": {"r²SCAN": 2.47, "PBEsol": 2.66, "RPBE": 2.3, "optB86b-vdW": 2.57}, "solution energy, eV": {"r²SCAN": 7.95, "PBEsol": 7.83, "RPBE": 7.69, "optB86b-vdW": 7.63}, "highest saddle over the guest's own element, eV": {"r²SCAN": 10.41, "PBEsol": 10.49, "RPBE": 9.99, "optB86b-vdW": 10.2}, "directions": "That barrier is for travel within the (0 0 1) plane or any equivalent.", "migration barrier in all three dimensions (an upper bound), eV": {"r²SCAN": 3.03, "PBEsol": 3.14, "RPBE": 2.78, "optB86b-vdW": 3.04}, "agreement": "r²SCAN, PBEsol, RPBE and optB86b-vdW put the migration barrier from 2.30 to 2.66 eV, a spread of 15% of r²SCAN's value."}, "rates": {"about": "Each is log₁₀ of a rate in s⁻¹, as ν exp(−E/kT) with that functional's energy. ν is 4.5 THz, the frequency in a sine-shaped well of the limiting hop's r²SCAN height, length and mass. That leaves out the entropy and the number of equivalent hops, which can add two or more decades, and an error of 0.1 eV is 0.75 decades at 400 °C.", "one interstitial's passages over the highest saddle": {"100 °C": {"r²SCAN": -20.7, "PBEsol": -23.2, "RPBE": -18.4, "optB86b-vdW": -22.1}, "400 °C": {"r²SCAN": -5.8, "PBEsol": -7.2, "RPBE": -4.6, "optB86b-vdW": -6.6}, "800 °C": {"r²SCAN": 1.1, "PBEsol": 0.2, "RPBE": 1.9, "optB86b-vdW": 0.6}}}, "the lowest form, in r²SCAN": {"form": "The guest lies off the sites, 1.59 Å from the nearest. Empty or shared site: Ta (1.6 Å from the guest). An atom of Ta (2.3 Å from the guest) lies off the sites, 2.07 Å from an atom of N.", "guest's nearest atoms' distances, Å": {"N": [2.23, 2.23, 2.47], "Ta": [2.31, 2.34, 2.34, 2.65, 2.72, 2.72]}, "guest's Bader charge, e": 1.5, "guest's Bader volume, Å³": 4.3, "guest's moment, μB": 0.0, "relaxation volume, Å³": 15.4, "atoms around the guest (x y z from it, Å)": "N -1.60 0.45 -1.49; N 0.45 -1.60 -1.49; Ta 0.78 0.78 -2.03; Ta -2.16 0.56 0.71; Ta 0.56 -2.16 0.71; N -1.70 -1.70 0.54; Ta 0.42 0.42 2.59; Ta 0.43 2.63 0.55; Ta 2.63 0.43 0.55; Ta -1.71 -1.71 -1.78; N 0.46 2.78 -1.61; N 2.78 0.46 -1.61; N -1.78 2.66 0.53; N 2.66 -1.78 0.53; N -1.81 0.47 2.75; N 0.47 -1.81 2.75"}, "the highest saddle, in r²SCAN": {"on a hop in which": "the guest moves 2.4 Å and an atom of Ta moves 1.57 Å", "guest's nearest atoms' distances, Å": {"N": [1.88, 1.91, 1.91], "Ta": [2.33, 2.35, 2.37, 2.44]}, "guest's Bader charge, e": 1.56, "guest's Bader volume, Å³": 4.0, "guest's moment, μB": 0.0, "relaxation volume, Å³": 19.7, "atoms around the guest (x y z from it, Å)": "N 0.94 -0.88 -1.37; N -1.40 -0.83 0.99; N 0.87 1.38 0.99; Ta -1.54 -1.13 -1.33; Ta 1.17 1.55 -1.31; Ta 1.16 -1.07 1.76; Ta -1.52 1.56 1.09; Ta 0.89 -3.02 -1.13; N 0.89 -3.06 1.05; Ta 3.08 -0.85 -1.13; N 3.14 -0.85 1.05; Ta -1.28 -3.05 0.88; Ta 3.09 1.32 0.88"}, "path": {"about": "Energies here are r²SCAN's with the quicker settings, over form A, which is the lowest with the final ones. These hops can be repeated without end, and each round advances the guest by 4.38 Å along [0 1 0] on average.", "forms": {"A": {"energy, eV": 0.0, "form": "The guest lies off the sites, 1.59 Å from the nearest. Empty or shared site: Ta (1.6 Å from the guest). An atom of Ta (2.3 Å from the guest) lies off the sites, 2.07 Å from an atom of N."}, "B": {"energy, eV": 0.88, "form": "The guest lies off the sites, 0.75 Å from the nearest. Empty or shared site: Ta (0.7 Å from the guest). An atom of Ta (2.3 Å from the guest) lies off the sites, 2.28 Å from an atom of N."}}, "hops": [{"from": "A", "to": "A", "in which": "the guest moves 0.9 Å", "top, eV": 0.18}, {"from": "A", "to": "B", "in which": "the guest moves 2.4 Å and an atom of Ta moves 1.57 Å", "top, eV": 2.5}, {"from": "B", "to": "B", "in which": "an atom of Ta moves 0.9 Å", "top, eV": 0.97}, {"from": "B", "to": "A", "in which": "the guest moves 2.4 Å and an atom of Ta moves 1.57 Å", "top, eV": 2.5}]}, "notes_on_the_results": {"doubts": ["In r²SCAN this ideal crystal would gain by forming vacancies at any chemical potentials, so a real one probably differs from it, and nothing is given for an equilibrium."]}, "run_times": ["r²SCAN relaxation of the perfect supercell, in our DFT code (112 atoms): 73 s on 16 vCPUs (AMD EPYC).", "r²SCAN single points at the full cutoff, on the fine mesh with a search for lower electronic states, and on the coarse mesh, in our DFT code (112 atoms): 1,028 s on 16 vCPUs (AMD EPYC).", "single points in PBEsol, RPBE, optB86b-vdW, in our DFT code (112 atoms): 108 s on 8 vCPUs (AMD EPYC).", "relaxations of a reference crystal or molecule in each functional, in our DFT code, 8 runs (1 to 7 atoms): 5 to 128 s each on 8 vCPUs (AMD EPYC).", "a search for forms and paths with the learned potential PET-MAD-S 1.6, which only proposes structures, 2 runs (113 atoms): 2,500 to 2,519 s each on 8 vCPUs (AMD EPYC).", "a stretch of the search for the lowest path, which is many r²SCAN relaxations and elastic bands, in our DFT code, 2 runs (113 atoms): 660 to 736 s each on one H100.", "r²SCAN single points at the full cutoff, on the fine mesh with a search for lower electronic states, and on the coarse mesh, in our DFT code, 6 runs (113 atoms): 46 to 64 s each on one H100.", "single points in PBEsol, RPBE, optB86b-vdW, in our DFT code (113 atoms): 43 s on one H100."]}